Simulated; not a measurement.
{"series": "Pairs of a vacancy of O with a defect on a site of In in bixbyite In2O3, at the charge +1", "what_changes": "the partner", "about": "These values are gathered from the members' own records, and the series may have further members that aren't given here. A pair of members is compared in the methods that have both. The methods disagree on it if two put it in opposite orders, each by more than any stated margin, and it's otherwise too close to tell if one is within that margin. Signs are counted likewise. A percentage is null where the mean size is within the margin. Agreement between methods doesn't show that they're right.", "quantities": [{"quantity": "the relaxation volume with the Fermi level tied to the conduction band's edge, in Å³", "methods_and_checks": ["Plane-wave PAW DFT, from supercells' stresses, with each method on its own lattice. Against measurements, and as a share of their mean size, HSE06 missed the volumes of 12 dopants in Si, Ge, GaAs and diamond by 20% on average, the pressure shifts of 16 levels in Si, Ge, GaAs and InP by 19%, and the traceless dipoles of 6 defects in Si and diamond by 26%, with every clear sign right. Most of those levels' shifts are largely the band's own. No other host was checked, and so no oxide or nitride."], "members": [{"member": "Mg on a site of In", "HSE06": 4.1, "DD-r²SCAN": 3.8, "r²SCAN": 3.4, "HSEsol": 3.9}, {"member": "Zn on a site of In", "HSE06": 4.4, "DD-r²SCAN": 3.9, "r²SCAN": 3.4}], "agreement": {"margin": 0.7, "all methods": {"on_each_member's_sign": {"agree": 2, "disagree": 0}, "on_each_pair's_order": {"agree": 0, "disagree": 0, "too_close_to_tell": 1}}, "DD-r²SCAN against HSE06": {"on_each_member's_sign": {"agree": 2, "disagree": 0}, "on_each_pair's_order": {"agree": 0, "disagree": 0, "too_close_to_tell": 1}, "mean_difference": -0.4, "mean_absolute_difference_as_percent_of_the_mean_size": 9.4, "mean_absolute_difference_in_changes_between_members_as_percent_of_their_mean_size": null}, "r²SCAN against HSE06": {"on_each_member's_sign": {"agree": 2, "disagree": 0}, "on_each_pair's_order": {"agree": 0, "disagree": 0, "too_close_to_tell": 1}, "mean_difference": -0.85, "mean_absolute_difference_as_percent_of_the_mean_size": 20.0, "mean_absolute_difference_in_changes_between_members_as_percent_of_their_mean_size": null}}}]}